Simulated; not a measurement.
{"material": "Fm-3m NiSi₂(111) on P2₁/c HfO₂(10-1)", "family": "metals on semiconductors and insulators", "design": {"substrate": "HfO2", "film": "NiSi2", "fit": 1}, "method": "One abrupt interface between two stoichiometric slabs in vacuum, at 0 K, with the film strained to the substrate. Indices are on the axes of each space group's standard setting. Each crystal was relaxed beforehand in r²SCAN+rVV10 in VASP. The learned potential PET-MAD ranked its faces and endings, and with D3 chose the arrangement, and but for magnetic metals and some other magnets set the film's thinning and inner displacements and each slab's far face, which DFT holds as they are. r²SCAN+rVV10 in our DFT code (PAW, 480 eV, dipole correction) relaxed up to 6 Å on each side of the interface, and the same atoms of each slab alone, for up to three pairs of endings. The values are those of the pair with the highest work of separation less the cost of its two cuts, which is the potential's less what the bare slabs gain in DFT. Band edges are those of the unstrained bulk crystals in HSE06, plus any spin–orbit shift from r²SCAN in VASP, lined up by the atoms' potentials in each slab's middle, and followed to the interface along any field there.", "check_against_measurements": {"summary": "The barriers were compared with published measurements on 249 pairs, whatever face was measured and with a pair's two barriers related by its measured gap, and were 0.45 eV off for electrons and 0.53 for holes (root mean square), with the largest misses on wide gaps. Their differences between two substrates under one metal beat predicting none, though for electrons only narrowly without the gaps of over 5 eV, but those between two metals on one substrate didn't: they were 0.44 eV off against 0.38, though 70% of those measured at 0.2 eV or more had the right sign. The works were compared with those of 62 pairs, mostly from liquid drops on ceramics or glass and then raised by 28% (the median by which the solid metals' calculated surface energies exceed their liquids' measured surface tensions), and were 0.76 J/m² too high on average, most of all on nitrides, SiC and diamond, and their differences were worse than predicting none (1.04 against 0.54 J/m²). The dipole is unchecked. Where two metals' barriers were calculated to differ by 0.65 eV or more, the measured difference was typically a third of that, so a ranking of metals is the calculation's, and may not hold in real contacts. The 25 electron barriers that were calculated at 0.6 eV or less, with 1.5 eV or more for holes, were 0.5 eV too low on average. About a fifth of the library was added after this comparison: most of its magnets, ordered alloys and semimetals, every crystal of over 24 atoms, and those with Pr, Nd or a noble gas. Eleven electron barriers with those metals, seven of them Cr's, were then 0.77 eV off, or 0.43 without Cr on BN, which was 2.2 eV too low. Three more were stopped unfinished.", "properties": {"electron barrier": {"bar": "missed, with an error in a change of substrate of 0.63 eV, against a bar of 0.40 and 1.31 for predicting no change", "least_change_taken_as_resolved": "0.65 eV"}, "hole barrier": {"bar": "missed, with an error in a change of substrate of 0.80 eV, against a bar of 0.40 and 1.71 for predicting no change", "least_change_taken_as_resolved": "0.8 eV"}}, "failed": {"a barrier's change between two metals on one substrate": "an error of 0.44 eV, against a bar of 0.40 and 0.38 for predicting no change", "work of separation": "an error in a change of 1.04 J/m², against a bar of 0.45 and 0.54 for predicting no change"}}, "known_limit": "Against measurements of liquid metals on crystals with a gap, this method's works of separation did worse than predicting no change. They are those of ideal, clean faces, and can be many times the measured ones, above all on diamond, SiC and nitrides.", "warnings": ["Nothing tests how far the two crystals would react in time, or whether this interface could be grown. Other faces, endings or oxygen contents can give very different values."], "caution": "Some of these results are doubtful; see the notes after them.", "substrate": {"formula": "HfO2", "space_group": "P2_1/c", "lattice_lengths_A": [5.093, 5.17, 5.267], "face": "(10-1)", "cells_in_the_ending": 1, "outer_planes_before_relaxing": "O, HfO at 0.7 Å, HfO at 1.1 Å, O₂ at 1.9 Å (the cut goes through a plane of O₂, and leaves it partly filled, with O)", "on_the_relaxed_bare_face": "each element's outermost atom lies at a depth of 0.0 Å for O and 1.0 Å for Hf", "hse06_gap_eV": 5.67, "r2scan_rvv10_gap_without_spin_orbit_coupling_eV": 4.57, "spin_orbit_coupling_included": true, "bare_ionisation_energy_eV": 7.58, "bare_electron_affinity_eV": 1.91}, "film": {"formula": "NiSi2", "space_group": "Fm-3m", "lattice_lengths_A": [5.375, 5.375, 5.375], "face": "(111)", "cells_in_the_ending": 1, "outer_planes_before_relaxing": "Si, Ni at 0.8 Å, Si at 1.6 Å", "on_the_relaxed_bare_face": "each element's outermost atom lies at a depth of 0.0 Å for Si and 0.7 Å for Ni", "note": "The lattice lengths are the unstrained crystal's, and the bare levels the strained film's.", "bare_work_function_eV": 4.76}, "fit": "8 cells of NiSi₂(111) on 3 of HfO₂(10-1), with [1-21] along [101], in 103.9 Å² and 276 atoms; the film is strained by +2.0% and +1.8% in the plane and −1.0% along its normal", "values": {"electron_barrier_eV": 1.98, "hole_barrier_eV": 3.68, "work_of_separation_J_per_m2": 1.34, "shortest_distance_across_A": 1.67, "interface_dipole_eV": 0.87}, "standard_errors": {}, "definitions": {"electron_barrier_eV": "The substrate's conduction edge less the Fermi level.", "hole_barrier_eV": "The Fermi level less the substrate's valence edge.", "work_of_separation_J_per_m2": "The energy to part the interface into two relaxed slabs, with the film still strained.", "shortest_distance_across_A": "The shortest distance between an atom of the substrate and one of the film.", "interface_dipole_eV": "How far joining raises the film's levels against the substrate's, from where a common vacuum level puts them."}, "search": ["the learned potential PET-MAD, with D3's dispersion, relaxed 32 placings, and has a work of separation of 1.44 J/m² for this one", "HfO₂ ends, before relaxing and in one cell of its face, in O, HfO at 0.7 Å, HfO at 1.1 Å, O₂ at 1.9 Å (the cut goes through a plane of O₂, and leaves it partly filled, with O)", "NiSi₂ ends, before relaxing and in one cell of its face, in Si, Ni at 0.8 Å, Si at 1.6 Å"], "other_endings": [], "bonding": "shortest distance across 1.67 Å (Si–O, the film's atom first); contacts within 1.17 times their covalent radii and 0.7 Å of both atoms' shortest: Si–O 2.9 per nm² at 1.67–1.70 Å, Si–Hf 2.9 per nm² at 2.72–2.97 Å, Ni–Hf 1.9 per nm² at 3.16–3.37 Å", "structure": {"cell_A": [[0.0, 6.701, 0.0], [-15.511, 0.0, 0.0], [0.0, 0.0, 46.08]], "symbols": "O Hf O O Hf O O Hf O O Hf O O Hf O O Hf O O Hf O O Hf O O Hf O O Hf O O Hf O O Hf O O Hf O O Hf O O Hf O O Hf O O Hf O O Hf O O Hf O O Hf O O Hf O O Hf O O Hf O O Hf O O Hf O O Hf O O Hf O O Hf O O Hf O O Hf O O Hf O O Hf O O Hf O O Hf O O Hf O O Hf O O Hf O O Hf O O Hf O O Hf O O Hf O O Hf O O Hf O O Hf O O Hf O O Hf O O Hf O O Hf O O Hf O O Hf O O Hf O O Hf O O Hf O O Hf O O Hf O O Hf O O Hf O O Hf O O Hf O O Hf O Si Ni Si Si Ni Si Si Ni Si Si Ni Si Si Ni Si Si Ni Si Si Ni Si Si Ni Si Si Ni Si Si Ni Si Si Ni Si Si Ni Si Si Ni Si Si Ni Si Si Ni Si Si Ni Si Si Ni Si Si Ni Si Si Ni Si Si Ni Si Si Ni Si Si Ni Si Si Ni Si Si Ni Si Si Ni Si Si Ni Si Si Ni Si Si Ni Si Si Ni Si Si Ni Si Si Ni Si Si Ni Si", "substrate_atoms": 180, "positions_from_the_learned_potential_A": [[-5.58, 5.87, 6.98], [-5.34, 0.94, 7.92], [-6.39, 2.89, 7.89], [-9.11, 2.55, 8.1], [-10.25, 4.4, 8.29], [-9.37, 6.37, 8.94], [-6.84, 0.72, 9.15], [-7.6, 2.69, 9.58], [-6.49, 4.68, 9.79], [-9.01, 4.21, 10.13], [-7.96, 6.15, 10.34], [-8.63, 1.39, 10.87], [-6.05, 2.51, 11.06], [-5.39, 4.4, 11.7], [-6.41, 6.39, 11.86], [-9.09, 5.92, 12.12], [-10.13, 1.22, 12.23], [-9.49, 3.14, 12.89], [-6.91, 4.24, 13.06], [-7.54, 6.17, 13.69], [-6.5, 1.45, 13.83], [-9.01, 0.97, 14.09], [-7.97, 2.94, 14.23], [-8.6, 4.88, 14.87], [-6.02, 5.98, 15.03], [-5.38, 1.21, 15.67], [-6.42, 3.19, 15.81], [-9.09, 2.71, 16.07], [-10.13, 4.68, 16.21], [-9.49, 6.62, 16.84], [-6.91, 1.02, 17.01], [-7.54, 2.96, 17.64], [-6.5, 4.93, 17.78], [-9.01, 4.45, 18.04], [-7.97, 6.43, 18.18], [-8.6, 1.66, 18.82], [-6.02, 2.76, 18.98], [-5.38, 4.7, 19.62], [-6.42, 6.67, 19.76], [-9.09, 6.19, 20.02], [-10.13, 1.47, 20.16], [-9.49, 3.4, 20.79], [-6.91, 4.5, 20.96], [-7.55, 6.44, 21.59], [-6.5, 1.71, 21.77], [-9.02, 1.24, 22.01], [-7.98, 3.21, 22.13], [-8.62, 5.13, 22.75], [-6.09, 6.28, 23.06], [-5.41, 1.47, 23.62], [-6.42, 3.4, 23.76], [-9.03, 2.95, 24.03], [-10.13, 4.95, 24.16], [-9.41, 0.19, 24.71], [-6.8, 1.35, 25.21], [-7.62, 3.29, 25.58], [-6.55, 5.12, 25.67], [-9.02, 4.73, 25.9], [-7.96, 6.58, 26.03], [-8.83, 2.02, 26.82], [-0.41, 5.87, 6.98], [-0.17, 0.94, 7.92], [-1.22, 2.89, 7.89], [-3.94, 2.55, 8.1], [-5.08, 4.4, 8.29], [-4.2, 6.37, 8.94], [-1.67, 0.72, 9.15], [-2.43, 2.69, 9.58], [-1.32, 4.68, 9.79], [-3.84, 4.21, 10.13], [-2.79, 6.15, 10.34], [-3.46, 1.39, 10.87], [-0.88, 2.51, 11.06], [-0.22, 4.4, 11.7], [-1.24, 6.39, 11.86], [-3.92, 5.92, 12.12], [-4.96, 1.22, 12.23], [-4.32, 3.14, 12.89], [-1.74, 4.24, 13.06], [-2.37, 6.17, 13.69], [-1.33, 1.45, 13.83], [-3.84, 0.97, 14.09], [-2.8, 2.94, 14.23], [-3.43, 4.88, 14.87], [-0.85, 5.98, 15.03], [-0.21, 1.21, 15.67], [-1.25, 3.19, 15.81], [-3.92, 2.71, 16.07], [-4.96, 4.68, 16.21], [-4.32, 6.62, 16.84], [-1.74, 1.02, 17.01], [-2.37, 2.96, 17.64], [-1.33, 4.93, 17.78], [-3.84, 4.45, 18.04], [-2.8, 6.43, 18.18], [-3.43, 1.66, 18.82], [-0.85, 2.76, 18.98], [-0.21, 4.7, 19.62], [-1.25, 6.67, 19.76], [-3.92, 6.19, 20.02], [-4.96, 1.47, 20.16], [-4.32, 3.4, 20.79], [-1.74, 4.5, 20.96], [-2.38, 6.43, 21.6], [-1.35, 1.69, 21.74], [-3.87, 1.22, 22.03], [-2.81, 3.21, 22.1], [-3.45, 5.13, 22.8], [-0.84, 6.25, 22.98], [-0.21, 1.45, 23.56], [-1.17, 3.43, 23.65], [-3.89, 2.94, 23.99], [-5.0, 4.96, 24.2], [-4.27, 0.24, 24.86], [-1.72, 1.27, 24.93], [-2.37, 3.31, 25.35], [-1.33, 5.1, 25.63], [-3.77, 4.7, 25.84], [-2.71, 6.52, 26.03], [-2.33, 2.31, 27.08], [-10.75, 5.87, 6.98], [-10.51, 0.94, 7.92], [-11.56, 2.89, 7.89], [-14.28, 2.55, 8.1], [-15.42, 4.4, 8.29], [-14.54, 6.37, 8.94], [-12.01, 0.72, 9.15], [-12.77, 2.69, 9.58], [-11.66, 4.68, 9.79], [-14.18, 4.21, 10.13], [-13.13, 6.15, 10.34], [-13.8, 1.39, 10.87], [-11.22, 2.51, 11.06], [-10.56, 4.4, 11.7], [-11.58, 6.39, 11.86], [-14.26, 5.92, 12.12], [-15.3, 1.22, 12.23], [-14.66, 3.14, 12.89], [-12.08, 4.24, 13.06], [-12.71, 6.17, 13.69], [-11.67, 1.45, 13.83], [-14.18, 0.97, 14.09], [-13.14, 2.94, 14.23], [-13.77, 4.88, 14.87], [-11.19, 5.98, 15.03], [-10.56, 1.21, 15.67], [-11.59, 3.19, 15.81], [-14.26, 2.71, 16.07], [-15.3, 4.68, 16.21], [-14.66, 6.62, 16.84], [-12.08, 1.02, 17.01], [-12.71, 2.96, 17.64], [-11.67, 4.93, 17.78], [-14.18, 4.45, 18.04], [-13.14, 6.43, 18.18], [-13.77, 1.66, 18.82], [-11.19, 2.76, 18.98], [-10.56, 4.7, 19.62], [-11.59, 6.67, 19.76], [-14.26, 6.19, 20.02], [-15.3, 1.47, 20.16], [-14.66, 3.4, 20.79], [-12.08, 4.5, 20.96], [-12.71, 6.44, 21.58], [-11.68, 1.7, 21.73], [-14.19, 1.24, 22.01], [-13.13, 3.21, 22.1], [-13.76, 5.13, 22.78], [-11.23, 6.27, 22.99], [-10.55, 1.46, 23.58], [-11.55, 3.4, 23.68], [-14.19, 2.96, 24.02], [-15.26, 4.98, 24.17], [-14.59, 0.24, 24.79], [-11.93, 1.31, 25.14], [-12.75, 3.31, 25.43], [-11.72, 5.13, 25.56], [-14.13, 4.74, 25.92], [-13.08, 6.59, 26.1], [-13.55, 2.04, 26.89], [-11.58, 1.35, 39.1], [-11.58, 3.58, 38.36], [-13.51, 2.47, 37.68], [-11.57, 3.59, 36.08], [-13.51, 2.47, 35.32], [-11.57, 1.35, 34.6], [-13.51, 2.47, 33.01], [-11.58, 1.36, 32.28], [-11.56, 3.56, 31.46], [-11.59, 1.31, 29.9], [-11.53, 3.52, 29.16], [-13.55, 2.4, 28.52], [-15.45, 1.35, 39.1], [-15.45, 3.58, 38.36], [-1.88, 2.47, 37.68], [-15.45, 3.59, 36.08], [-1.88, 2.47, 35.32], [-15.45, 1.35, 34.6], [-1.87, 2.47, 33.01], [-15.44, 1.35, 32.29], [-15.45, 3.58, 31.56], [-15.43, 1.31, 29.93], [-15.46, 3.57, 29.32], [-1.92, 2.47, 28.65], [-13.51, 4.7, 39.1], [-13.51, 0.23, 38.36], [-15.45, 5.82, 37.68], [-13.51, 0.23, 36.08], [-15.45, 5.82, 35.32], [-13.51, 4.7, 34.6], [-15.44, 5.81, 33.0], [-13.49, 4.69, 32.26], [-13.51, 0.23, 31.54], [-13.48, 4.66, 29.89], [-13.52, 0.17, 29.27], [-15.47, 5.81, 28.5], [-3.82, 1.35, 39.1], [-3.82, 3.58, 38.36], [-5.76, 2.47, 37.68], [-3.82, 3.59, 36.08], [-5.76, 2.47, 35.32], [-3.82, 1.35, 34.6], [-5.76, 2.48, 33.01], [-3.82, 1.36, 32.29], [-3.82, 3.6, 31.61], [-3.85, 1.39, 29.95], [-3.86, 3.66, 29.38], [-5.78, 2.57, 28.46], [-1.88, 4.7, 39.1], [-1.88, 0.23, 38.36], [-3.82, 5.82, 37.68], [-1.88, 0.23, 36.08], [-3.82, 5.82, 35.32], [-1.88, 4.7, 34.6], [-3.82, 5.83, 33.01], [-1.87, 4.71, 32.3], [-1.88, 0.24, 31.58], [-1.89, 4.72, 29.94], [-1.86, 0.24, 29.32], [-3.83, 5.91, 28.55], [-7.7, 1.35, 39.1], [-7.7, 3.58, 38.36], [-9.64, 2.47, 37.68], [-7.7, 3.59, 36.08], [-9.63, 2.47, 35.32], [-7.7, 1.35, 34.6], [-9.65, 2.47, 33.01], [-7.7, 1.36, 32.29], [-7.71, 3.6, 31.57], [-7.69, 1.39, 29.95], [-7.7, 3.62, 29.31], [-9.47, 2.36, 28.34], [-5.76, 4.7, 39.1], [-5.76, 0.23, 38.36], [-7.7, 5.82, 37.68], [-5.76, 0.23, 36.08], [-7.7, 5.82, 35.32], [-5.76, 4.7, 34.6], [-7.71, 5.82, 33.01], [-5.77, 4.72, 32.29], [-5.76, 0.25, 31.58], [-5.78, 4.75, 29.93], [-5.77, 0.31, 29.31], [-7.71, 5.86, 28.63], [-9.64, 4.7, 39.1], [-9.64, 0.23, 38.36], [-11.58, 5.82, 37.68], [-9.64, 0.23, 36.08], [-11.57, 5.82, 35.32], [-9.63, 4.7, 34.6], [-11.58, 5.82, 33.0], [-9.65, 4.7, 32.28], [-9.64, 0.24, 31.57], [-9.65, 4.69, 29.88], [-9.66, 0.23, 29.33], [-11.56, 5.82, 28.49]], "relaxed_positions_A": [[-5.58, 5.87, 6.98], [-5.34, 0.94, 7.92], [-6.39, 2.89, 7.89], [-9.11, 2.55, 8.1], [-10.25, 4.4, 8.29], [-9.37, 6.37, 8.94], [-6.84, 0.72, 9.15], [-7.6, 2.69, 9.58], [-6.49, 4.68, 9.79], [-9.01, 4.21, 10.13], [-7.96, 6.15, 10.34], [-8.63, 1.39, 10.87], [-6.05, 2.51, 11.06], [-5.39, 4.4, 11.7], [-6.41, 6.39, 11.86], [-9.09, 5.92, 12.12], [-10.13, 1.22, 12.23], [-9.49, 3.14, 12.89], [-6.91, 4.24, 13.06], [-7.54, 6.17, 13.69], [-6.5, 1.45, 13.83], [-9.01, 0.97, 14.09], [-7.97, 2.94, 14.23], [-8.6, 4.88, 14.87], [-6.02, 5.98, 15.03], [-5.38, 1.21, 15.67], [-6.42, 3.19, 15.81], [-9.09, 2.71, 16.07], [-10.13, 4.68, 16.21], [-9.49, 6.62, 16.84], [-6.91, 1.02, 17.01], [-7.54, 2.96, 17.64], [-6.5, 4.93, 17.78], [-9.01, 4.45, 18.04], [-7.97, 6.43, 18.18], [-8.6, 1.66, 18.82], [-6.02, 2.76, 18.98], [-5.38, 4.7, 19.62], [-6.42, 6.67, 19.76], [-9.09, 6.19, 20.02], [-10.13, 1.47, 20.16], [-9.49, 3.4, 20.79], [-6.91, 4.5, 20.96], [-7.55, 6.44, 21.61], [-6.5, 1.72, 21.76], [-9.0, 1.24, 21.99], [-7.97, 3.22, 22.14], [-8.61, 5.13, 22.75], [-6.07, 6.29, 23.03], [-5.4, 1.48, 23.63], [-6.41, 3.42, 23.75], [-9.04, 2.96, 24.02], [-10.13, 4.96, 24.16], [-9.41, 0.2, 24.68], [-6.81, 1.35, 25.16], [-7.62, 3.3, 25.59], [-6.55, 5.14, 25.65], [-9.01, 4.74, 25.88], [-7.97, 6.6, 26.04], [-8.8, 1.97, 26.79], [-0.41, 5.87, 6.98], [-0.17, 0.94, 7.92], [-1.22, 2.89, 7.89], [-3.94, 2.55, 8.1], [-5.08, 4.4, 8.29], [-4.2, 6.37, 8.94], [-1.67, 0.72, 9.15], [-2.43, 2.69, 9.58], [-1.32, 4.68, 9.79], [-3.84, 4.21, 10.13], [-2.79, 6.15, 10.34], [-3.46, 1.39, 10.87], [-0.88, 2.51, 11.06], [-0.22, 4.4, 11.7], [-1.24, 6.39, 11.86], [-3.92, 5.92, 12.12], [-4.96, 1.22, 12.23], [-4.32, 3.14, 12.89], [-1.74, 4.24, 13.06], [-2.37, 6.17, 13.69], [-1.33, 1.45, 13.83], [-3.84, 0.97, 14.09], [-2.8, 2.94, 14.23], [-3.43, 4.88, 14.87], [-0.85, 5.98, 15.03], [-0.21, 1.21, 15.67], [-1.25, 3.19, 15.81], [-3.92, 2.71, 16.07], [-4.96, 4.68, 16.21], [-4.32, 6.62, 16.84], [-1.74, 1.02, 17.01], [-2.37, 2.96, 17.64], [-1.33, 4.93, 17.78], [-3.84, 4.45, 18.04], [-2.8, 6.43, 18.18], [-3.43, 1.66, 18.82], [-0.85, 2.76, 18.98], [-0.21, 4.7, 19.62], [-1.25, 6.67, 19.76], [-3.92, 6.19, 20.02], [-4.96, 1.47, 20.16], [-4.32, 3.4, 20.79], [-1.74, 4.5, 20.96], [-2.38, 6.43, 21.62], [-1.34, 1.71, 21.72], [-3.85, 1.23, 22.01], [-2.81, 3.22, 22.11], [-3.45, 5.14, 22.8], [-0.82, 6.25, 22.94], [-0.2, 1.47, 23.55], [-1.18, 3.45, 23.65], [-3.89, 2.96, 24.0], [-5.0, 4.97, 24.22], [-4.27, 0.26, 24.84], [-1.72, 1.28, 24.86], [-2.38, 3.33, 25.37], [-1.33, 5.12, 25.61], [-3.75, 4.72, 25.84], [-2.7, 6.58, 26.04], [-2.43, 2.13, 27.01], [-10.75, 5.87, 6.98], [-10.51, 0.94, 7.92], [-11.56, 2.89, 7.89], [-14.28, 2.55, 8.1], [-15.42, 4.4, 8.29], [-14.54, 6.37, 8.94], [-12.01, 0.72, 9.15], [-12.77, 2.69, 9.58], [-11.66, 4.68, 9.79], [-14.18, 4.21, 10.13], [-13.13, 6.15, 10.34], [-13.8, 1.39, 10.87], [-11.22, 2.51, 11.06], [-10.56, 4.4, 11.7], [-11.58, 6.39, 11.86], [-14.26, 5.92, 12.12], [-15.3, 1.22, 12.23], [-14.66, 3.14, 12.89], [-12.08, 4.24, 13.06], [-12.71, 6.17, 13.69], [-11.67, 1.45, 13.83], [-14.18, 0.97, 14.09], [-13.14, 2.94, 14.23], [-13.77, 4.88, 14.87], [-11.19, 5.98, 15.03], [-10.56, 1.21, 15.67], [-11.59, 3.19, 15.81], [-14.26, 2.71, 16.07], [-15.3, 4.68, 16.21], [-14.66, 6.62, 16.84], [-12.08, 1.02, 17.01], [-12.71, 2.96, 17.64], [-11.67, 4.93, 17.78], [-14.18, 4.45, 18.04], [-13.14, 6.43, 18.18], [-13.77, 1.66, 18.82], [-11.19, 2.76, 18.98], [-10.56, 4.7, 19.62], [-11.59, 6.67, 19.76], [-14.26, 6.19, 20.02], [-15.3, 1.47, 20.16], [-14.66, 3.4, 20.79], [-12.08, 4.5, 20.96], [-12.71, 6.44, 21.6], [-11.67, 1.72, 21.72], [-14.17, 1.24, 21.99], [-13.13, 3.22, 22.11], [-13.76, 5.14, 22.77], [-11.21, 6.28, 22.96], [-10.55, 1.47, 23.58], [-11.56, 3.41, 23.68], [-14.2, 2.97, 24.02], [-15.26, 4.98, 24.18], [-14.59, 0.24, 24.75], [-11.93, 1.33, 25.1], [-12.74, 3.33, 25.46], [-11.72, 5.18, 25.52], [-14.12, 4.75, 25.9], [-13.1, 6.62, 26.08], [-13.61, 2.0, 26.83], [-11.6, 1.32, 39.09], [-11.6, 3.55, 38.36], [-13.54, 2.44, 37.67], [-11.6, 3.55, 36.07], [-13.54, 2.44, 35.31], [-11.6, 1.32, 34.59], [-13.53, 2.43, 32.99], [-11.61, 1.32, 32.26], [-11.58, 3.52, 31.41], [-11.61, 1.27, 29.86], [-11.57, 3.47, 29.1], [-13.57, 2.36, 28.46], [-15.48, 1.32, 39.09], [-15.48, 3.55, 38.36], [-1.9, 2.44, 37.67], [-15.48, 3.55, 36.07], [-1.9, 2.44, 35.31], [-15.47, 1.32, 34.59], [-1.89, 2.43, 32.99], [-15.46, 1.31, 32.26], [-15.47, 3.54, 31.49], [-15.45, 1.27, 29.87], [-15.5, 3.51, 29.25], [-1.97, 2.39, 28.59], [-13.54, 4.67, 39.09], [-13.54, 0.2, 38.36], [-15.48, 5.79, 37.67], [-13.54, 0.2, 36.07], [-15.48, 5.79, 35.31], [-13.54, 4.67, 34.59], [-15.45, 5.77, 32.99], [-13.51, 4.65, 32.24], [-13.52, 0.18, 31.48], [-13.52, 4.6, 29.84], [-13.54, 0.12, 29.21], [-15.49, 5.75, 28.46], [-3.84, 1.32, 39.09], [-3.84, 3.55, 38.36], [-5.78, 2.44, 37.67], [-3.84, 3.55, 36.07], [-5.78, 2.44, 35.31], [-3.84, 1.32, 34.59], [-5.79, 2.44, 33.0], [-3.84, 1.32, 32.27], [-3.84, 3.56, 31.56], [-3.86, 1.33, 29.91], [-3.87, 3.59, 29.33], [-5.79, 2.51, 28.42], [-1.9, 4.67, 39.09], [-1.9, 0.2, 38.36], [-3.84, 5.79, 37.67], [-1.9, 0.2, 36.07], [-3.84, 5.79, 35.31], [-1.9, 4.67, 34.59], [-3.84, 5.79, 33.0], [-1.89, 4.66, 32.28], [-1.9, 0.19, 31.54], [-1.91, 4.65, 29.9], [-1.87, 0.17, 29.29], [-3.86, 5.85, 28.54], [-7.72, 1.32, 39.09], [-7.72, 3.55, 38.36], [-9.66, 2.44, 37.67], [-7.72, 3.55, 36.07], [-9.66, 2.44, 35.31], [-7.72, 1.32, 34.59], [-9.68, 2.44, 32.99], [-7.73, 1.32, 32.27], [-7.73, 3.56, 31.52], [-7.73, 1.34, 29.9], [-7.73, 3.57, 29.27], [-9.51, 2.32, 28.29], [-5.78, 4.67, 39.09], [-5.78, 0.2, 38.36], [-7.72, 5.79, 37.67], [-5.78, 0.2, 36.07], [-7.72, 5.79, 35.31], [-5.78, 4.67, 34.59], [-7.73, 5.79, 32.99], [-5.79, 4.68, 32.27], [-5.79, 0.21, 31.52], [-5.8, 4.68, 29.89], [-5.79, 0.25, 29.27], [-7.73, 5.81, 28.63], [-9.66, 4.67, 39.09], [-9.66, 0.2, 38.36], [-11.6, 5.79, 37.67], [-9.66, 0.2, 36.07], [-11.6, 5.79, 35.31], [-9.66, 4.67, 34.59], [-11.6, 5.78, 32.99], [-9.67, 4.66, 32.25], [-9.67, 0.2, 31.52], [-9.68, 4.62, 29.85], [-9.69, 0.17, 29.29], [-11.57, 5.76, 28.48]], "largest_force_eV_per_A": 0.047}, "notes_on_the_results": {"warnings": ["HfO₂'s bare levels, and so the dipole, are those of its partly filled plane, and may be far from a real surface's. So may the line-up, where the crystals hardly bond."]}, "run_times": ["structure search with the learned potential PET-MAD and D3 (276 atoms): 580 s on 16 vCPUs (Intel Xeon).", "r²SCAN+rVV10 potentials and edges of a bulk crystal in our DFT code (12 atoms): 13 s on 16 vCPUs (AMD EPYC).", "HSE06 band edges of a bulk crystal in our DFT code (12 atoms): 9 s on 16 vCPUs (AMD EPYC).", "r²SCAN+rVV10 relaxation of a slab in our DFT code, 3 runs (96 to 276 atoms): 133 to 3,570 s each on 16 vCPUs (AMD EPYC).", "r²SCAN+rVV10 single point of a slab in our DFT code (276 atoms): 457 s on 60 vCPUs (Intel Xeon).", "r²SCAN+rVV10 single point of a slab in our DFT code, 2 runs (96 to 180 atoms): 90 to 367 s each on 16 vCPUs (AMD EPYC)."]}